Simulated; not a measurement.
{"series": "Adsorption of CF4 on α-Al₂O₃(0001)", "what_changes": "how the surface is ended", "about": "These values are gathered from the members' own records, and the series may have further members that aren't given here. A pair of members is compared in the methods that have both. The methods disagree on it if two put it in opposite orders, each by more than any stated margin, and it's otherwise too close to tell if one is within that margin. Signs are counted likewise. A percentage is null where the mean size is within the margin. Agreement between methods doesn't show that they're right.", "quantities": [{"quantity": "adsorption energy, in eV", "methods_and_checks": ["Plane-wave PAW DFT, with one adsorbate in a periodic slab's cell. A learned potential proposed the poses, r²SCAN+rVV10 relaxed the best, and the other functionals took its lowest structure, which they relaxed again on metals and left as it was elsewhere, so another form may be lower in them. Each value is for the lowest structure found in which the adsorbate stays whole, counted from the clean slab and the free adsorbate, and is negative for binding. A member that reacted in every start, or in effect in its lowest structure, is missing. Reactions weren't searched for and no barrier was calculated, so a member with no remark on a lower product may be only metastable too. Members can also differ in their cell, as each one's coverage shows, and unlike surfaces in their slab's thickness and in how fully they're ended."], "members": [{"member": "bare α-Al₂O₃(0001)", "note": "0.7 per nm²; F bonded to the surface's Al at 2.05 Å; its class is unchecked against measurements", "r²SCAN+rVV10": -0.45, "rev-vdW-DF2": -0.31, "RPBE-D3": -0.21, "HSE06-D3": -0.34, "ωB97M-V": -0.42}, {"member": "fluorinated α-Al₂O₃(0001), with 15.3 bridging F per nm²", "note": "0.7 per nm²; no bond to the surface; its class is unchecked against measurements", "r²SCAN+rVV10": -0.21, "rev-vdW-DF2": -0.14, "RPBE-D3": -0.11, "HSE06-D3": -0.15, "ωB97M-V": -0.19}, {"member": "hydroxylated α-Al₂O₃(0001), with 15.3 bridging OH per nm²", "note": "0.7 per nm²; no bond to the surface; its class is unchecked against measurements", "r²SCAN+rVV10": -0.28, "rev-vdW-DF2": -0.2, "RPBE-D3": -0.19, "HSE06-D3": -0.2, "ωB97M-V": -0.27}], "agreement": {"margin": 0.05, "all methods": {"on_each_member's_sign": {"agree": 3, "disagree": 0}, "on_each_pair's_order": {"agree": 1, "disagree": 0, "too_close_to_tell": 2}}, "rev-vdW-DF2 against r²SCAN+rVV10": {"on_each_member's_sign": {"agree": 3, "disagree": 0}, "on_each_pair's_order": {"agree": 3, "disagree": 0}, "mean_difference": 0.0967, "mean_absolute_difference_as_percent_of_the_mean_size": 30.9, "mean_absolute_difference_in_changes_between_members_as_percent_of_their_mean_size": 29.2}, "RPBE-D3 against r²SCAN+rVV10": {"on_each_member's_sign": {"agree": 3, "disagree": 0}, "on_each_pair's_order": {"agree": 2, "disagree": 0, "too_close_to_tell": 1}, "mean_difference": 0.143, "mean_absolute_difference_as_percent_of_the_mean_size": 45.7, "mean_absolute_difference_in_changes_between_members_as_percent_of_their_mean_size": 62.5}, "HSE06-D3 against r²SCAN+rVV10": {"on_each_member's_sign": {"agree": 3, "disagree": 0}, "on_each_pair's_order": {"agree": 2, "disagree": 0, "too_close_to_tell": 1}, "mean_difference": 0.0833, "mean_absolute_difference_as_percent_of_the_mean_size": 26.6, "mean_absolute_difference_in_changes_between_members_as_percent_of_their_mean_size": 20.8}, "ωB97M-V against r²SCAN+rVV10": {"on_each_member's_sign": {"agree": 3, "disagree": 0}, "on_each_pair's_order": {"agree": 3, "disagree": 0}, "mean_difference": 0.02, "mean_absolute_difference_as_percent_of_the_mean_size": 6.4, "mean_absolute_difference_in_changes_between_members_as_percent_of_their_mean_size": 8.3}}}]}